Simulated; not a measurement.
{"formula": "Ba4RuIr2O10", "space_group": "Cmc2_1", "property": "surface energy and band edges", "of": {"face": "(1 1 1)", "terminations": ["O, with BaO2 at 0.20 Å beneath it as cut", "O, with Ba at 0.09 Å and 2 O at 0.19 Å beneath it as cut"]}, "method": {"name": "r²SCAN on a slab, with HSE06 for the band edges that are marked so", "program": "dft"}, "notes": ["The cut breaks 27.2 Ba–O (2.55 to 3.13 Å), 1.0 Ir–O (2.00 Å) and 1.0 Ru–O (1.94 Å) bonds per nm², for the two new faces together.", "The slab's two sides differ, so its energy and stress are their means, and any pair of numbers is in the order of the terminations.", "The slab is bare and stoichiometric. A learned potential (PET-OMat) chose its cut and starting positions, from which r²SCAN relaxed it, with its middle held.", "The values leave out spin–orbit coupling.", "The remaining notes are on the crystal's structure and ground state.", "The ground state's band edges weren't searched for again with spin–orbit coupling, so its gap with that may be too wide. The ground state's two gaps alone don't show whether spin–orbit coupling has inverted the bands.", "With spin–orbit coupling a gap in r²SCAN is usually too narrow, unless the bands are inverted, so it needn't be nearer the real one than the gap without.", "The magnetic orders were compared without spin–orbit coupling, which is strong on Ru, and can change which is lowest.", "r²SCAN can choose the wrong magnetic order, or give one to a crystal that really has none."], "caution": "Some of these results are doubtful; see the notes after them.", "structure": {"cell": {"a": 5.793, "b": 13.279, "c": 13.17}, "sites": [["Ba", "4a", 0, 0.0104, 0], ["Ba", "4a", 0, 0.2121, 0.2458], ["Ba", "4a", 0, 0.2849, 0.524], ["Ba", "4a", 0, 0.4918, 0.771], ["Ru", "4a", 0, 0.3749, 0.0347], ["Ir", "4a", 0, 0.1274, 0.736], ["Ir", "4a", 0, 0.2505, 0.8848], ["O", "4a", 0, 0.021, 0.229], ["O", "4a", 0, 0.2145, 0.0353], ["O", "4a", 0, 0.2879, 0.7337], ["O", "4a", 0, 0.4823, 0.5336], ["O", "8b", 0.2321, 0.1388, 0.8517], ["O", "8b", 0.2295, 0.3616, 0.9196], ["O", "8b", 0.2485, 0.1318, 0.6312]], "relaxed_in": "r²SCAN", "starting_structure": "a guess, made by putting other elements into another crystal's structure, and relaxing or resizing it with learned potentials", "slab": {"atoms": 170, "thickness_A": 24.6, "surface_cell": {"a": 7.24, "b": 14.39, "gamma": 80.7}}}, "values": {"mean_surface_energy_J_per_m2": null, "ionisation_energy_eV": null, "electron_affinity_eV": null}, "ground_state": {"method": "r²SCAN", "program": "dft", "energy_above_hull_meV_per_atom": 0, "magnetic_order": "ferromagnetic", "kind_of_order_is_decided_in_this_method": false}, "notes_on_the_results": {"notes": ["Those differ slightly, which adds to the error of any difference between the runs, and can by itself fail a check.", "The slab, or the cell that it's set against, may not have kept the crystal's state of spins and orbitals, since the slab has under a quarter of that cell's gap. So its figures are unreliable, and none is given as a value.", "The remaining notes are on the crystal's structure and ground state.", "The magnetic order is undecided, since the lowest states are too close to rank with confidence.", "Without a U, the gap in r²SCAN of a compound with moments on an open d shell can be several times too narrow."], "on_the_method": {"known_error": "None applies, since it gives no value."}}, "run_times": {"this_property": ["The learned potential PET-OMat, first guess at the structure, which DFT may not use (34 atoms): 15 s on 4 vCPUs (Intel Xeon).", "The learned potential PET-OMat, screening and relaxations of candidate slabs, 5 runs: from 11 s (at most 96 atoms) to 12 min (at most 200 atoms, 10 faces) on 16 vCPUs, summing to 23 min.", "r²SCAN relaxation in a fixed cell, 12 runs (spin-polarised, cell with vacuum): from 94 s (34 atoms, 35 k-points, 6 steps) to 65 min (102 atoms, 15 k-points, 8 steps) on 16 vCPUs, summing to 3.0 h.", "r²SCAN relaxation in a fixed cell, 2 runs (170 atoms, 15 k-points, spin-polarised, cell with vacuum, 7 steps): 17 to 23 min each on 32 vCPUs (Intel Xeon).", "r²SCAN single point, 25 runs (spin-polarised): from 58 s (34 atoms, 60 k-points) to 32 min (68 atoms, 80 k-points, cell with vacuum) on 16 vCPUs, summing to 3.8 h.", "r²SCAN single point, 4 runs (170 atoms, 32 k-points, spin-polarised, cell with vacuum): 25 to 44 min each on 32 vCPUs (Intel Xeon), summing to 2.3 h.", "r²SCAN single point with band energies, 3 runs (spin-polarised): from 47 s (34 atoms, 24 k-points, bands at 1 k-point) to 12 min (102 atoms, 15 k-points, bands at 18 k-points, cell with vacuum) on 16 vCPUs (Intel Xeon), summing to 14 min.", "r²SCAN single point with band energies (170 atoms, 32 k-points, bands at 17 k-points, spin-polarised, cell with vacuum): 33 min on 32 vCPUs (Intel Xeon).", "HSE06 single point with band energies (34 atoms, 24 k-points, bands at 4 k-points, spin-polarised): 3.8 min on 32 vCPUs (Intel Xeon).", "HSE06 single point, 3 runs (spin-polarised, cell with vacuum): from 6.6 min (68 atoms, 6 k-points) to 11 min (34 atoms, 12 k-points) on 16 vCPUs, summing to 25 min.", "HSE06 single point, 2 runs (102 atoms, 6 k-points, spin-polarised, cell with vacuum): 24 to 28 min each on 32 vCPUs (Intel Xeon).", "r²SCAN single point (170 atoms, 8 k-points, spin-polarised, cell with vacuum): 63 min on 32 vCPUs (Intel Xeon).", "Together these used 300 vCPU-hours.", "These runs were for 5 cuts of its faces together."]}}